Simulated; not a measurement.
{"formula": "Mn2Pd8As", "space_group": "P4/mmm", "property": "magnetocrystalline anisotropy and orbital moments", "method": {"name": "r²SCAN with spin–orbit coupling, in the projected form, by second variation, summed by tetrahedra", "program": "dft", "known_error": "On 20 ferromagnetic metals in our tests, given their measured structures and orders, it had the measured easy direction for 16 and the anisotropy constant within a factor of two for 10, but another order can reverse its sign. r²SCAN has no unique form for spins that can tilt. On 60 random magnets with small cells, in the DFT code but with smearing, older PAW data and coarser k-meshes, the spin–orbit part in its multicollinear form, which we trust less, differed from the projected form's by a median of 21%, and had the other sign for 6. In the projected form, second variation came within 10% of self-consistent runs for 56 of the 58 of those that had both."}, "notes": ["These values belong to the calculated collinear order, which may well not be the real one, and another order would have others.", "The anisotropy is for 0 K, and includes the dipolar energy. We haven't tested the orbital moments against measurements.", "An element's sites are numbered as they come in the structure.", "The remaining notes are on the crystal's structure and ground state.", "r²SCAN can give a metal moments that are too large, or that the real one lacks, and can choose the wrong order."], "caution": "The crystal's structure or ground state is in some doubt; see the notes after the results.", "structure": {"cell": {"a": 3.957, "c": 10.755}, "sites": [["Mn", "2g", 0, 0, 0.3232], ["Pd", "2e", 0, 0.5, 0.5], ["Pd", "2h", 0.5, 0.5, 0.3211], ["Pd", "4i", 0, 0.5, 0.1396], ["As", "1c", 0.5, 0.5, 0]], "relaxed_in": "r²SCAN", "starting_structure": "a guess, made by putting other elements into another crystal's structure, and relaxing or resizing it with learned potentials"}, "values": {"anisotropy_constant_MJ_per_m3": -0.48, "anisotropy_energy_meV_per_magnetic_atom": -0.25, "easy_plane_at_right_angles_to": "c", "direction_is_clear_of_the_k_point_error": true, "orbital_moments_μB": {"spins along c": {"Mn": 0.014, "Pd1": 0.004, "Pd2": 0.006}, "spins along a": {"Mn": 0.014, "Pd1": 0.001, "Pd2": 0.006}}}, "ground_state": {"method": "r²SCAN", "program": "dft", "energy_above_hull_meV_per_atom": 3, "magnetic_order": "antiferromagnetic", "kind_of_order_is_decided_in_this_method": false}, "notes_on_the_results": {"notes": ["In the calculated order, spins are parallel out to 6.77 Å, and opposed in all of the Mn–Mn pairs at 6.95 Å and in none at 7.91 Å. The real crystal's pattern can be another.", "Spin–orbit coupling is added to the collinear state by second variation. In r²SCAN the spin moments within atomic spheres are Mn ±4.21, Pd1 ±0.12, Pd2 ±0.11, Pd3 ±0.05 μB.", "The spins lie in the plane at right angles to c. Along c they cost 0.251 meV per magnetic atom more, so K = −0.48 MJ/m³, to within about 0.01 from the k-points and how they are summed.", "In meV per magnetic atom, the energy along a less that along c is made of −0.126 from spin–orbit coupling in second variation with smearing, −0.011 from removing the smearing and −0.115 from the dipolar fields between the atoms (without a sample's shape). Half the change in each element's spin–orbit energy is Mn −0.002, Pd −0.120, As −0.005. That splits what two elements cause together equally between them, and would add up to the first part if second order were exact.", "Orbital moments are means over a site's atoms, projected on orthogonalised (Löwdin) atomic orbitals, in second variation, and positive where parallel to the atom's spin.", "The dipolar part is summed over the spin density of the run without spin–orbit coupling. It leaves out each atom's field on itself, taking an atom to be all the points that lie nearest to it.", "In its projected form, r²SCAN sees the spin density only along the direction that is being tested, so a tilt of the spins away from that direction has no exchange field.", "The finest k-mesh has 1,296 points. The directions' energies are summed on it by tetrahedra, which have no smearing but converge more slowly with the k-mesh. The density, the spin and orbital moments and the elements' shares have a Gaussian smearing of 0.1 eV. The PAW data and the cutoff, of 528 eV, are the defaults of the DFT code.", "The remaining notes are on the crystal's structure and ground state.", "The magnetic order is undecided, since the lowest states are too close to rank with confidence."]}, "run_times": {"this_property": ["r²SCAN single point (22 atoms, 162 k-points, spin-polarised): 35 s on 8 vCPUs (Intel Xeon).", "NumPy and SciPy, dipolar sum over the spin density: 8 s on 8 vCPUs (Intel Xeon).", "r²SCAN single point with force-theorem magnetic anisotropy, continued from the converged state, 2 runs (22 atoms, 162 k-points, spin-polarised): 3.1 min and 9.3 min (1,296-point k-mesh for the non-self-consistent bands) on 8 vCPUs (Intel Xeon).", "Together these used 1.8 vCPU-hours."]}}